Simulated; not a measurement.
{"formula": "FeRh6Ir", "space_group": "Fm-3m", "property": "Bader charges", "method": {"name": "r²SCAN, with Bader's analysis of the density", "program": "our DFT code", "known_error": "In our tests on over 100 crystals, our DFT code's and VASP's mean charges of an element differed by 0.01 e in the median, and by about 0.3 e at most, in perchlorates, where our DFT code's match a calculation with all the electrons."}, "notes": ["A Bader charge is not an oxidation state: in a salt it's usually smaller, and in an alloy it also counts how the atoms share the space.", "Our own script averages the atoms' charges, and gives any maximum of the density on a bond between two like atoms of a non-metal or metalloid to those atoms.", "Electrons between the atoms, as in an electride, count as an atom's unless the density has a maximum there.", "The values leave out spin–orbit coupling.", "The remaining notes are on the crystal's structure and ground state.", "r²SCAN can give a metal moments that are too large, or that the real one lacks, and can choose the wrong order."], "caution": "The crystal's structure or ground state is in some doubt; see the notes after the results.", "structure": {"cell": {"a": 7.59}, "sites": [["Fe", "4a", 0, 0, 0], ["Rh", "24d", 0, 0.25, 0.25], ["Ir", "4b", 0.5, 0.5, 0.5]], "relaxed_in": "r²SCAN", "starting_structure": "a guess, made by putting other elements into another crystal's structure, and relaxing or resizing it with learned potentials"}, "values": {"mean_charges_e": {"Fe": 0.84, "Rh": -0.11, "Ir": -0.21}, "mean_basin_volumes_Å3": {"Fe": 9.9, "Rh": 14.0, "Ir": 15.3}}, "ground_state": {"method": "r²SCAN", "program": "our DFT code", "energy_above_hull_meV_per_atom": 0, "magnetic_order": "antiferromagnetic"}, "notes_on_the_results": {"notes": ["The remaining notes are on the crystal's structure and ground state.", "In its magnetic order, a distortion strains the crystal by up to 0.2%, which is averaged out in the structure that is given."]}, "run_times": {"this_property": ["Our DFT code, r²SCAN single point with Bader charges (16 atoms, 392 k-points, spin-polarised): 21 s on 16 vCPUs (AMD EPYC)."]}}